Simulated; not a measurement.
{"series": "Vacancies, alone or with a guest, diffusing along the (01-12) twin boundary of Al2O3 (corundum)", "what_changes": "the moving element or its charge", "about": "These values are gathered from the members' own records, and the series may have further members that aren't given here. A pair of members is compared in the methods that have both. The methods disagree on it if two put it in opposite orders, each by more than any stated margin, and it's otherwise too close to tell if one is within that margin. Signs are counted likewise. A percentage is null where the mean size is within the margin. Agreement between methods doesn't show that they're right.", "quantities": [{"quantity": "migration barrier in the easiest direction, in eV", "methods_and_checks": ["r²SCAN forms and saddles in the DFT code, from a learned potential's search, with the other methods as single points on those structures, scaled to their own lattices. They're at 0 K, with one defect in a small periodic cell. Each migration barrier counts from the lowest state in its own cell, so a boundary that binds the mover can have a higher one than the crystal and still carry more. A migration barrier leaves out the cost of forming the defect. A charged cell has no correction for its images. No antisites were sought. DD-PBE0 is a dielectric-dependent hybrid, whose share of exact exchange, 0.322, is one over r²SCAN's electronic permittivity of the host. This sort missed its lab check, of migration barriers in oxides. The mean error of r²SCAN was 2.69 eV for 6 measured activation energies, none in HfO₂ (75% of their size, with all of ours too low). Differences between movers in one oxide were off by 2.33 eV, or 166% of their measured size. A measured one can include the cost of forming the defect, which a migration barrier doesn't."], "members": [{"member": "the O vacancy, at charge +2", "r²SCAN": 1.1, "HSE06": 1.1, "DD-PBE0": 1.12, "PBEsol": 1.09}, {"member": "the O vacancy, at charge 0", "note": "For the O vacancy, at the boundary: the final single point at its highest point along [01-1-1] is magnetic, which lowers it by 0.27 eV in r²SCAN, and it wasn't relaxed in that state.", "r²SCAN": 3.4, "HSE06": 3.54, "DD-PBE0": 3.66, "PBEsol": 3.22}, {"member": "the Al vacancy, at charge -3", "r²SCAN": 0.85, "HSE06": 0.86, "DD-PBE0": 0.87, "PBEsol": 0.79}, {"member": "Cr in place of Al, with one Al vacancy, at charge -3", "r²SCAN": 1.7, "HSE06": 1.64, "DD-PBE0": 1.71, "PBEsol": 1.52}], "agreement": {"margin": 0.05, "all methods": {"on_each_member's_sign": {"agree": 4, "disagree": 0}, "on_each_pair's_order": {"agree": 6, "disagree": 0}}, "HSE06 against r²SCAN": {"on_each_member's_sign": {"agree": 4, "disagree": 0}, "on_each_pair's_order": {"agree": 6, "disagree": 0}, "mean_difference": 0.0225, "mean_absolute_difference_as_percent_of_the_mean_size": 3.0, "mean_absolute_difference_in_changes_between_members_as_percent_of_their_mean_size": 7.4}, "DD-PBE0 against r²SCAN": {"on_each_member's_sign": {"agree": 4, "disagree": 0}, "on_each_pair's_order": {"agree": 6, "disagree": 0}, "mean_difference": 0.0775, "mean_absolute_difference_as_percent_of_the_mean_size": 4.4, "mean_absolute_difference_in_changes_between_members_as_percent_of_their_mean_size": 9.1}, "PBEsol against r²SCAN": {"on_each_member's_sign": {"agree": 4, "disagree": 0}, "on_each_pair's_order": {"agree": 6, "disagree": 0}, "mean_difference": -0.107, "mean_absolute_difference_as_percent_of_the_mean_size": 6.1, "mean_absolute_difference_in_changes_between_members_as_percent_of_their_mean_size": 7.6}}}, {"quantity": "migration barrier in the easiest direction less the perfect crystal's, in eV", "methods_and_checks": ["r²SCAN forms and saddles in the DFT code, from a learned potential's search, with the other methods as single points on those structures, scaled to their own lattices. They're at 0 K, with one defect in a small periodic cell. Each migration barrier counts from the lowest state in its own cell, so a boundary that binds the mover can have a higher one than the crystal and still carry more. A migration barrier leaves out the cost of forming the defect. A charged cell has no correction for its images. No antisites were sought. DD-PBE0 is a dielectric-dependent hybrid, whose share of exact exchange, 0.322, is one over r²SCAN's electronic permittivity of the host. This sort missed its lab check, of migration barriers in oxides. The mean error of r²SCAN was 2.69 eV for 6 measured activation energies, none in HfO₂ (75% of their size, with all of ours too low). Differences between movers in one oxide were off by 2.33 eV, or 166% of their measured size. A measured one can include the cost of forming the defect, which a migration barrier doesn't."], "members": [{"member": "the O vacancy, at charge +2", "r²SCAN": -0.78, "HSE06": -0.77, "DD-PBE0": -0.78, "PBEsol": -0.76}, {"member": "the O vacancy, at charge 0", "note": "For the O vacancy, at the boundary: the final single point at its highest point along [01-1-1] is magnetic, which lowers it by 0.27 eV in r²SCAN, and it wasn't relaxed in that state. For the O vacancy, in the perfect crystal: the final single point at its highest point in any direction is magnetic, which lowers it by 0.12 eV in r²SCAN, and it wasn't relaxed in that state.", "r²SCAN": -1.23, "HSE06": -1.22, "DD-PBE0": -1.27, "PBEsol": -0.94}, {"member": "the Al vacancy, at charge -3", "r²SCAN": -1.35, "HSE06": -1.34, "DD-PBE0": -1.37, "PBEsol": -1.33}, {"member": "Cr in place of Al, with one Al vacancy, at charge -3", "r²SCAN": -1.3, "HSE06": -1.34, "DD-PBE0": -1.32, "PBEsol": -1.39}], "agreement": {"margin": 0.05, "all methods": {"on_each_member's_sign": {"agree": 4, "disagree": 0}, "on_each_pair's_order": {"agree": 4, "disagree": 0, "too_close_to_tell": 2}}, "HSE06 against r²SCAN": {"on_each_member's_sign": {"agree": 4, "disagree": 0}, "on_each_pair's_order": {"agree": 5, "disagree": 0, "too_close_to_tell": 1}, "mean_difference": -0.0025, "mean_absolute_difference_as_percent_of_the_mean_size": 1.5, "mean_absolute_difference_in_changes_between_members_as_percent_of_their_mean_size": 8.4}, "DD-PBE0 against r²SCAN": {"on_each_member's_sign": {"agree": 4, "disagree": 0}, "on_each_pair's_order": {"agree": 4, "disagree": 0, "too_close_to_tell": 2}, "mean_difference": -0.02, "mean_absolute_difference_as_percent_of_the_mean_size": 1.7, "mean_absolute_difference_in_changes_between_members_as_percent_of_their_mean_size": 6.7}, "PBEsol against r²SCAN": {"on_each_member's_sign": {"agree": 4, "disagree": 0}, "on_each_pair's_order": {"agree": 5, "disagree": 0, "too_close_to_tell": 1}, "mean_difference": 0.06, "mean_absolute_difference_as_percent_of_the_mean_size": 9.0, "mean_absolute_difference_in_changes_between_members_as_percent_of_their_mean_size": 64.0}}}]}